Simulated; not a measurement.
{"what": "One Ar atom of 25 eV hits α-quartz SiO₂(0001) with 9.7 geminal silanols per nm², after 9.7 exchanges per nm² of OH for F, along the normal, as an ion from a plasma would", "aimed_at": "point 1 of an evenly scattered sequence", "series": "Other records change one of the energy, the projectile, the angle, the aim and the surface.", "method": "Born–Oppenheimer dynamics on r²SCAN forces from plane-wave PAW DFT in VASP, at a cutoff of 400 eV, with the PAW files Si_GW, O_GW_new, H_GW, F_GW_new and Ar_GW, the Γ point, Gaussian smearing of 0.08 eV and no dipole correction. Our script moved the atoms by velocity Verlet, with a varying time step. The slab was relaxed in r²SCAN, to forces of 0.04 eV/Å, and starts at rest, with no thermal or zero-point motion. The Ar arrives as a neutral atom with 25 eV far from the surface, and stands for an ion that has been neutralised on its way in. The atoms at the slab's back are on weak springs, with friction and a mass of at least 16 daltons, so that they take up the shock as a deep solid would. Atoms over 4.8 Å to the side of the first contact have a weaker friction, which takes up what would have spread sideways, unless the projectile has touched them or they're off their sites. Spin-polarised states are tried as atoms come loose. They're also tried every 70 steps while a bond is broken. If a trial's state is lower, and the atom or group that gains the moment is loose, that gets the difference back as motion, having been pulled back by too high a state. Otherwise the difference is lost. Whatever comes clear of the slab is taken out of the cell, and its energy is corrected for the rest of its way by calculating it and the slab apart. The run ends 60 fs after the last atom had 1 eV or was on its way out, or at a limit of time or steps. It goes on for up to 510 fs after the hardest collision while a halogen, or a projectile heavier than He, is driven in and most of the energy is potential, since it may then rebound. If a bond has changed, an atom other than H is over 2 Å from its place, or the slab has gained or lost an atom, it's then relaxed with its back held, which is a sudden quench.", "surface": "The slab was cut from the bulk crystal, with five planes of Si. Its lowest layers are held at the bulk's places, and their cut bonds are capped with OH. Its top was annealed with the learned potential PET-MAD-S 1.6, and r²SCAN+rVV10 then chose among several forms. The modified layer is the lowest of 47,243 structures that a search on learned potentials tried, of which r²SCAN+rVV10 in our DFT code relaxed and ranked the best. It needn't be the form that a plasma leaves. The cell is Si₃₅O₇₀F₁₄H₁₄, over 144 Å², and 9.5 Å thick. Here only 49 atoms count as its back, and the rest are free. Before the impact, as judged by distance, 14 of the cell's 14 F atoms are already bonded to the host (as 7 SiF₂).", "known_errors": "This is one trajectory, and no yield or mean. The first collision changes smoothly with the aim and the energy, but what leaves and what damage stays can change wholly with a shift of a few tenths of an Å, as a real surface's vibrations would bring. The surface is undamaged, where one under a plasma is soon disordered. The electrons stay in their ground state, so an ion's neutralisation energy and any heating of the electrons are left out. Along the part of its path that lies no more than 1 Å outside the slab, Lindhard and Scharff's formula puts the projectile's loss to them at 1.5 eV (6% of its energy), which is only a rough guide for so slow an atom, and ignores the slab's gap, which should lessen it. The usual cells' sizes and frictions were tested with the learned potential NEP89 and a ZBL repulsion, on 780 impacts of Ar at 25 to 75 eV on 13 surfaces, against cells of about 800 to 1,500 atoms, which for the amorphous ones were wider but no deeper. The projectile's fate was the same in 97%, and the energy that it kept differed by a mean 0.4% of the impact's. Where either cell lost an atom off its top, both lost as many in about 70%. The counts of broken bonds differed by 28% of their mean. This sort of impact hasn't been checked against measurements.", "depths": "Depths count down from the host's top, which is the highest atom of its own elements in the slab at rest, outside any loose molecule, and are negative above that. Bonds are judged by distance.", "first_atoms_near_the_line_of_flight_in_r²SCAN": [{"atom": "F", "depth_Å": -1.31, "off_the_line_by_Å": 1.19, "bonded_to": "1 Si", "its_shortest_bond_Å": 1.57, "Bader_charge_e": -0.82}, {"atom": "Si", "depth_Å": 0.0, "off_the_line_by_Å": 1.39, "bonded_to": "2 O and 2 F", "its_shortest_bond_Å": 1.57, "Bader_charge_e": 3.25}, {"atom": "O", "depth_Å": 1.15, "off_the_line_by_Å": 0.3, "bonded_to": "2 Si", "its_shortest_bond_Å": 1.61, "Bader_charge_e": -1.61}, {"atom": "Si", "depth_Å": 1.76, "off_the_line_by_Å": 1.2, "bonded_to": "4 O", "its_shortest_bond_Å": 1.61, "Bader_charge_e": 3.24}], "outcome_in_r²SCAN": "The Ar is reflected, and keeps 3.61 eV (14.4% of its energy). Nothing else leaves within 310 fs. No bond is left broken or new.", "the_trajectory_in_r²SCAN": {"fs": 310, "steps": 127, "the_projectile's_greatest_depth_Å": 0.06, "its_closest_approaches_Å": {"F": 1.74, "O": 1.85, "Si": 1.99}, "what_came_clear": [{"what": "Ar", "through": "the top", "clear_after_fs": 250, "kinetic_energy_far_away_eV": 3.61, "degrees_from_the_normal": 35, "turned_by_degrees": 145, "cost_of_the_rest_of_its_way_when_taken_out_eV": 0.01}], "greatest_kinetic_energy_of_one_of_the_slab's_atoms_eV": {"Si": {"in_the_trajectory": 2.78, "from_a_head-on_collision_of_two_free_atoms": 24.24}, "O": {"in_the_trajectory": 5.15, "from_a_head-on_collision_of_two_free_atoms": 20.42}, "F": {"in_the_trajectory": 6.47, "from_a_head-on_collision_of_two_free_atoms": 21.84}}, "where_the_energy_is_at_the_end_eV": {"the_motion_of_all_that_left": 3.61, "the_motion_of_all_that_stayed": 6.54, "potential_energy": 7.32, "taken_up_by_friction": 7.87, "lost_by_the_total's_error": -0.34}, "some_steps": {"columns": ["fs", "the projectile's depth, Å", "its kinetic energy, eV", "its nearest atom, Å", "the slab's kinetic energy, eV", "the potential energy, eV"], "rows": [[1.2, -4.33, 25.01, "F 3.25", 0.0, -0.01], [7.1, -3.68, 24.88, "F 2.65", 0.0, 0.1], [13.1, -3.03, 23.77, "F 2.11", 0.04, 1.15], [19.3, -2.39, 19.1, "F 1.75", 1.18, 4.68], [20.7, -2.26, 17.92, "F 1.74", 1.95, 5.09], [26.5, -1.77, 15.52, "F 1.97", 6.06, 3.31], [34.1, -1.18, 14.48, "Si 2.31", 6.15, 4.25], [42.3, -0.63, 9.91, "O 1.96", 4.54, 10.44], [97.7, -0.02, 0.21, "F 2.22", 9.25, 14.79], [161.6, -1.09, 2.61, "F 2.34", 8.77, 10.79], [211.7, -2.67, 3.62, "F 3.11", 7.11, 9.77], [241.1, -3.68, 3.62, "F 3.51", 7.2, 8.85], [282.9, null, null, null, 6.46, 8.32]]}}, "the_hardest_collision": {"about": "The step with the greatest force on the projectile, before anything had left. Its potential energy counts from the slab at rest and the projectile far away, and is a single point in each method on r²SCAN's structures.", "fs": 20.7, "depth_Å": -2.26, "nearest_atom": "F", "distance_Å": 1.74, "r²SCAN_force_eV_per_Å": 17.4, "the_projectile's_kinetic_energy_eV": 17.92, "potential_energy_eV": {"r²SCAN": 5.09, "r²SCAN+rVV10": 4.99, "PBEsol": 4.85, "RPBE": 5.47}, "the_methods'_spread": "0.62 eV, which is 2% of the impact's energy"}, "starting_structure": {"about": "36 atoms at and beneath the first contact, relaxed in r²SCAN. All places are in Cartesian Å, with x and y from the aim, and z from the host's top. The line of flight crosses x = y = 0 at z = 3.29.", "cell": [[6.439, 11.153, 0.0], [-12.878, 0.0, 0.0], [0.0, 0.0, 23.5]], "r²SCAN_gap_on_these_k-points_eV": 6.55, "atoms": ["F 0.72 0.94 1.31", "F -2.95 -2.24 1.31", "F 1.63 -3.84 1.30", "F -3.87 2.54 1.31", "F 1.92 -1.09 0.37", "F -2.68 0.51 0.38", "F 0.98 3.69 0.38", "F -1.77 -4.27 0.38", "Si 1.35 0.34 0.00", "Si -2.33 -2.85 0.00", "Si -3.25 1.93 0.00", "Si 2.27 -4.44 0.00", "Si 0.43 5.12 0.00", "O -1.13 -1.94 -0.55", "O 2.55 1.25 -0.55", "O -2.05 2.84 -0.55", "O 3.47 -3.53 -0.55", "O -3.46 -2.98 -1.15", "O -4.38 1.80 -1.15", "O 0.22 0.21 -1.15", "O 1.15 -4.57 -1.16", "O 4.82 -1.38 -1.16", "Si -0.75 -0.93 -1.76", "Si 2.93 2.26 -1.76", "Si -1.67 3.85 -1.76", "Si 3.85 -2.53 -1.76", "O -2.07 -0.23 -2.38", "O 2.54 -1.82 -2.38", "O 1.61 2.96 -2.37", "O -0.02 -1.75 -2.95", "O -0.94 3.02 -2.95", "O 3.66 1.44 -2.95", "Si 1.45 -2.02 -3.56", "Si 0.53 2.76 -3.56", "Si -3.15 -0.43 -3.56", "O 0.58 1.26 -4.15"]}, "run_times": ["r²SCAN relaxation in VASP (133 atoms): 771 s on 32 vCPUs (AMD EPYC).", "single points of a free atom or molecule in VASP, in several spin states (r²SCAN) (1 atoms): 32 s on 16 vCPUs (AMD EPYC).", "a leg of a r²SCAN trajectory in VASP (134 atoms): 5,616 s on 32 vCPUs (AMD EPYC).", "single points in VASP (r²SCAN, r²SCAN+rVV10, PBEsol, RPBE), 2 runs (133 to 134 atoms): 204 to 423 s each on 32 vCPUs (AMD EPYC).", "single points of a free atom or molecule in VASP, in several spin states (r²SCAN, r²SCAN+rVV10, PBEsol, RPBE) (1 atoms): 54 s on 16 vCPUs (AMD EPYC).", "r²SCAN single point in VASP, with Bader's charges by critic2 (133 atoms): 156 s on 32 vCPUs (AMD EPYC)."]}